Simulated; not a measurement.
{"series": "Ordered monolayers: R = dodecyl; bare Ru(0001); 5.29 molecules per nm²", "what_changes": "the head", "about": "These values are gathered from the members' own records, and the series may have further members that aren't given here. A pair of members is compared in the methods that have both. The methods disagree on it if two put it in opposite orders, each by more than any stated margin, and it's otherwise too close to tell if one is within that margin. Signs are counted likewise. A percentage is null where the mean size is within the margin. Agreement between methods doesn't show that they're right.", "quantities": [{"quantity": "the energy of the equation, per molecule, in eV", "methods_and_checks": ["Plane-wave PAW DFT in VASP 6.6.1, at 0 K with no vibrations. rev-vdW-DF2 relaxed the structures, and r²SCAN+rVV10, optB88-vdW and BEEF-vdW are single points on those. These calculations missed our marks against measured monolayers, as their changes of work function are off by 69 to 87%, mostly too negative, and their energies are unchecked. A second, harder search of 55 random layers found a packing over 0.1 eV lower for 3 of them, by up to 0.3 eV (16%). It moved their changes of work function, which depend strongly on the packing, by about 0.14 eV (12%) on average, and by up to 1.6 eV."], "members": [{"member": "R–COOH → RCOO* + ½ H₂", "rev-vdW-DF2": -2.2, "r²SCAN+rVV10": -2.35, "optB88-vdW": -2.68, "BEEF-vdW": -1.86}, {"member": "R–C≡CH → RCC* + ½ H₂", "rev-vdW-DF2": -3.37, "r²SCAN+rVV10": -3.54, "optB88-vdW": -3.54, "BEEF-vdW": -2.77}, {"member": "R–NH₂ → RNH₂*", "rev-vdW-DF2": -1.92, "r²SCAN+rVV10": -1.98, "optB88-vdW": -2.29, "BEEF-vdW": -1.48}, {"member": "R–OH → RO* + ½ H₂", "rev-vdW-DF2": -1.65, "r²SCAN+rVV10": -1.7, "optB88-vdW": -2.06, "BEEF-vdW": -1.28}, {"member": "R–SH → RS* + ½ H₂", "rev-vdW-DF2": -3.06, "r²SCAN+rVV10": -3.21, "optB88-vdW": -3.32, "BEEF-vdW": -2.62}], "agreement": {"margin": 0.1, "all methods": {"on_each_member's_sign": {"agree": 5, "disagree": 0}, "on_each_pair's_order": {"agree": 10, "disagree": 0}}, "r²SCAN+rVV10 against rev-vdW-DF2": {"on_each_member's_sign": {"agree": 5, "disagree": 0}, "on_each_pair's_order": {"agree": 10, "disagree": 0}, "mean_difference": -0.116, "mean_absolute_difference_as_percent_of_the_mean_size": 4.8, "mean_absolute_difference_in_changes_between_members_as_percent_of_their_mean_size": 7.2}, "optB88-vdW against rev-vdW-DF2": {"on_each_member's_sign": {"agree": 5, "disagree": 0}, "on_each_pair's_order": {"agree": 10, "disagree": 0}, "mean_difference": -0.338, "mean_absolute_difference_as_percent_of_the_mean_size": 13.9, "mean_absolute_difference_in_changes_between_members_as_percent_of_their_mean_size": 16.8}, "BEEF-vdW against rev-vdW-DF2": {"on_each_member's_sign": {"agree": 5, "disagree": 0}, "on_each_pair's_order": {"agree": 10, "disagree": 0}, "mean_difference": 0.438, "mean_absolute_difference_as_percent_of_the_mean_size": 18.0, "mean_absolute_difference_in_changes_between_members_as_percent_of_their_mean_size": 12.9}}}, {"quantity": "the change of work function, in eV", "methods_and_checks": ["Plane-wave PAW DFT in VASP 6.6.1, at 0 K with no vibrations. rev-vdW-DF2 relaxed the structures, and r²SCAN+rVV10, optB88-vdW and BEEF-vdW are single points on those. These calculations missed our marks against measured monolayers, as their changes of work function are off by 69 to 87%, mostly too negative, and their energies are unchecked. A second, harder search of 55 random layers found a packing over 0.1 eV lower for 3 of them, by up to 0.3 eV (16%). It moved their changes of work function, which depend strongly on the packing, by about 0.14 eV (12%) on average, and by up to 1.6 eV."], "members": [{"member": "R–COOH → RCOO* + ½ H₂", "rev-vdW-DF2": -1.91, "r²SCAN+rVV10": -1.91, "optB88-vdW": -1.84, "BEEF-vdW": -1.69}, {"member": "R–C≡CH → RCC* + ½ H₂", "rev-vdW-DF2": -1.54, "r²SCAN+rVV10": -1.52, "optB88-vdW": -1.48, "BEEF-vdW": -1.35}, {"member": "R–NH₂ → RNH₂*", "rev-vdW-DF2": -3.2, "r²SCAN+rVV10": -3.26, "optB88-vdW": -3.18, "BEEF-vdW": -3.12}, {"member": "R–OH → RO* + ½ H₂", "rev-vdW-DF2": -2.2, "r²SCAN+rVV10": -2.12, "optB88-vdW": -2.16, "BEEF-vdW": -2.0}, {"member": "R–SH → RS* + ½ H₂", "rev-vdW-DF2": -2.48, "r²SCAN+rVV10": -2.46, "optB88-vdW": -2.41, "BEEF-vdW": -2.26}], "agreement": {"margin": 0.3, "all methods": {"on_each_member's_sign": {"agree": 5, "disagree": 0}, "on_each_pair's_order": {"agree": 8, "disagree": 0, "too_close_to_tell": 2}}, "r²SCAN+rVV10 against rev-vdW-DF2": {"on_each_member's_sign": {"agree": 5, "disagree": 0}, "on_each_pair's_order": {"agree": 8, "disagree": 0, "too_close_to_tell": 2}, "mean_difference": 0.012, "mean_absolute_difference_as_percent_of_the_mean_size": 1.6, "mean_absolute_difference_in_changes_between_members_as_percent_of_their_mean_size": 7.7}, "optB88-vdW against rev-vdW-DF2": {"on_each_member's_sign": {"agree": 5, "disagree": 0}, "on_each_pair's_order": {"agree": 8, "disagree": 0, "too_close_to_tell": 2}, "mean_difference": 0.052, "mean_absolute_difference_as_percent_of_the_mean_size": 2.3, "mean_absolute_difference_in_changes_between_members_as_percent_of_their_mean_size": 3.3}, "BEEF-vdW against rev-vdW-DF2": {"on_each_member's_sign": {"agree": 5, "disagree": 0}, "on_each_pair's_order": {"agree": 8, "disagree": 0, "too_close_to_tell": 2}, "mean_difference": 0.182, "mean_absolute_difference_as_percent_of_the_mean_size": 8.0, "mean_absolute_difference_in_changes_between_members_as_percent_of_their_mean_size": 8.0}}}]}